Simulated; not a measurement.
{"formula": "Ra2ScReO6", "space_group": "Fm-3m", "property": "Bader charges", "method": {"name": "r²SCAN, with Bader's analysis of the density", "program": "our DFT code", "known_error": "In our tests on over 100 crystals, our DFT code's and VASP's mean charges of an element differed by 0.01 e in the median, and by about 0.3 e at most, in perchlorates, where our DFT code's match a calculation with all the electrons."}, "notes": ["A Bader charge is not an oxidation state: in a salt it's usually smaller, and in an alloy it also counts how the atoms share the space.", "Our own script averages the atoms' charges, and gives any maximum of the density on a bond between two like atoms of a non-metal or metalloid to those atoms.", "Electrons between the atoms, as in an electride, count as an atom's unless the density has a maximum there.", "The values leave out spin–orbit coupling.", "The remaining notes are on the crystal's structure and ground state.", "Nearly all the compounds of Ra from which the hull is built are copies of like elements' compounds, so a missing competing phase is likelier than usual.", "Without a U, r²SCAN can turn an insulating oxide or halide with moments into a metal.", "The magnetic orders were compared without spin–orbit coupling, which is strong on Re, and can change which is lowest.", "r²SCAN can give a metal moments that are too large, or that the real one lacks, and can choose the wrong order."], "caution": "The crystal's structure or ground state is in some doubt; see the notes after the results.", "structure": {"cell": {"a": 8.264}, "sites": [["Ra", "8c", 0.25, 0.25, 0.25], ["Sc", "4a", 0, 0, 0], ["Re", "4b", 0.5, 0.5, 0.5], ["O", "24e", 0.2598, 0, 0]], "relaxed_in": "r²SCAN", "starting_structure": "a guess, made by putting other elements into another crystal's structure, with its cell estimated from like compounds, by learned potentials and a fit to DFT's volumes"}, "values": {"mean_charges_e": {"Ra": 1.61, "Sc": 2.06, "Re": 2.51, "O": -1.3}, "mean_basin_volumes_Å3": {"Ra": 23.5, "Sc": 8.6, "Re": 10.2, "O": 12.6}}, "ground_state": {"method": "r²SCAN", "program": "our DFT code", "energy_above_hull_meV_per_atom": 0, "magnetic_order": "antiferromagnetic"}, "notes_on_the_results": {"notes": ["The remaining notes are on the crystal's structure and ground state.", "The Re ions lie on a symmetry axis and, by a rough count from the net moment, may have their d level partly filled. Uniform strains that split it led to no clearly lower state, but no run started from a Jahn–Teller distortion that alternates from ion to ion. So r²SCAN could have missed a gap that needs such a distortion, or an order of the orbitals or charges."]}, "run_times": {"this_property": ["Our DFT code, r²SCAN single point with Bader charges (20 atoms, 392 k-points, spin-polarised): 45 s on 16 vCPUs (Intel Xeon)."]}}